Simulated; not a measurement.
{"material": "P2₁/m MoTe₂(001) on Fm-3m CaF₂(111)", "family": "metals on semiconductors and insulators", "design": {"substrate": "CaF2", "film": "MoTe2 P2_1/m", "fit": 1}, "method": "One abrupt interface between two stoichiometric slabs in vacuum, at 0 K, with the film strained to the substrate. Indices are on the axes of each space group's standard setting. Each crystal was relaxed beforehand in r²SCAN+rVV10 in VASP. The learned potential PET-MAD ranked its faces and endings, and with D3 chose the arrangement, and but for magnetic metals and some other magnets set the film's thinning and inner displacements and each slab's far face, which DFT holds as they are. r²SCAN+rVV10 in our DFT code (PAW, 480 eV, dipole correction) relaxed up to 6 Å on each side of the interface, and the same atoms of each slab alone, for up to three pairs of endings. The values are those of the pair with the highest work of separation less the cost of its two cuts, which is the potential's less what the bare slabs gain in DFT. Band edges are those of the unstrained bulk crystals in HSE06, plus any spin–orbit shift from r²SCAN in VASP, lined up by the atoms' potentials in each slab's middle, and followed to the interface along any field there.", "check_against_measurements": {"summary": "The barriers were compared with published measurements on 249 pairs, whatever face was measured and with a pair's two barriers related by its measured gap, and were 0.45 eV off for electrons and 0.53 for holes (root mean square), with the largest misses on wide gaps. Their differences between two substrates under one metal beat predicting none, though for electrons only narrowly without the gaps of over 5 eV, but those between two metals on one substrate didn't: they were 0.44 eV off against 0.38, though 70% of those measured at 0.2 eV or more had the right sign. The works were compared with those of 62 pairs, mostly from liquid drops on ceramics or glass and then raised by 28% (the median by which the solid metals' calculated surface energies exceed their liquids' measured surface tensions), and were 0.76 J/m² too high on average, most of all on nitrides, SiC and diamond, and their differences were worse than predicting none (1.04 against 0.54 J/m²). The dipole is unchecked. Where two metals' barriers were calculated to differ by 0.65 eV or more, the measured difference was typically a third of that, so a ranking of metals is the calculation's, and may not hold in real contacts. The 25 electron barriers that were calculated at 0.6 eV or less, with 1.5 eV or more for holes, were 0.5 eV too low on average. About a fifth of the library was added after this comparison: most of its magnets, ordered alloys and semimetals, every crystal of over 24 atoms, and those with Pr, Nd or a noble gas. Eleven electron barriers with those metals, seven of them Cr's, were then 0.77 eV off, or 0.43 without Cr on BN, which was 2.2 eV too low. Three more were stopped unfinished.", "properties": {"electron barrier": {"bar": "missed, with an error in a change of substrate of 0.63 eV, against a bar of 0.40 and 1.31 for predicting no change", "least_change_taken_as_resolved": "0.65 eV"}, "hole barrier": {"bar": "missed, with an error in a change of substrate of 0.80 eV, against a bar of 0.40 and 1.71 for predicting no change", "least_change_taken_as_resolved": "0.8 eV"}}, "failed": {"a barrier's change between two metals on one substrate": "an error of 0.44 eV, against a bar of 0.40 and 0.38 for predicting no change", "work of separation": "an error in a change of 1.04 J/m², against a bar of 0.45 and 0.54 for predicting no change"}}, "known_limit": "Against measurements of liquid metals on crystals with a gap, this method's works of separation did worse than predicting no change. They are those of ideal, clean faces, and can be many times the measured ones, above all on diamond, SiC and nitrides. Our DFT code often warns that a k-mesh, which is shifted off Γ, lacks the crystal's symmetry. For 107 bulk crystals with that warning, the HSE06 gaps were within 0.1 eV of VASP's. Its effect on the slabs is untested.", "warnings": ["Nothing tests how far the two crystals would react in time, or whether this interface could be grown. Other faces, endings or oxygen contents can give very different values."], "caution": "Some of these results are doubtful; see the notes after them.", "substrate": {"formula": "CaF2", "space_group": "Fm-3m", "lattice_lengths_A": [5.427, 5.427, 5.427], "face": "(111)", "cells_in_the_ending": 1, "outer_planes_before_relaxing": "F, Ca at 0.8 Å, F at 1.6 Å", "on_the_relaxed_bare_face": "each element's outermost atom lies at a depth of 0.0 Å for F and 0.8 Å for Ca", "hse06_gap_eV": 9.49, "r2scan_rvv10_gap_without_spin_orbit_coupling_eV": 7.94, "spin_orbit_coupling_included": false, "bare_ionisation_energy_eV": 9.65, "bare_electron_affinity_eV": 0.16}, "film": {"formula": "MoTe2", "space_group": "P2_1/m", "lattice_lengths_A": [6.331, 3.497, 14.167], "face": "(001)", "cells_in_the_ending": 1, "outer_planes_before_relaxing": "Te, Te at 0.6 Å, Mo₂ at 2.1 Å", "on_the_relaxed_bare_face": "each element's outermost atom lies at a depth of 0.0 Å for Te and 2.0 Å for Mo", "note": "The lattice lengths are the unstrained crystal's, and the bare levels the strained film's.", "bare_work_function_eV": 4.56}, "fit": "6 cells of MoTe₂(001) on 10 of CaF₂(111), with [010] along [1-21], in 127.5 Å² and 252 atoms; the film is strained by +1.0% and −5.0% in the plane and +3.4% along its normal", "values": {"electron_barrier_eV": 4.37, "hole_barrier_eV": 5.12, "work_of_separation_J_per_m2": 0.26, "shortest_distance_across_A": 3.31, "interface_dipole_eV": 0.03}, "standard_errors": {}, "definitions": {"electron_barrier_eV": "The substrate's conduction edge less the Fermi level.", "hole_barrier_eV": "The Fermi level less the substrate's valence edge.", "work_of_separation_J_per_m2": "The energy to part the interface into two relaxed slabs, with the film still strained.", "shortest_distance_across_A": "The shortest distance between an atom of the substrate and one of the film.", "interface_dipole_eV": "How far joining raises the film's levels against the substrate's, from where a common vacuum level puts them."}, "search": ["the learned potential PET-MAD, with D3's dispersion, relaxed 32 placings of 2 pairs of endings, and has a work of separation of 0.32 J/m² for this one", "CaF₂ ends, before relaxing and in one cell of its face, in F, Ca at 0.8 Å, F at 1.6 Å", "MoTe₂ ends, before relaxing and in one cell of its face, in Te, Te at 0.6 Å, Mo₂ at 2.1 Å"], "other_endings": ["in the same DFT with MoTe₂ ending in another arrangement of the same planes, which ranks 0.00 J/m² behind: electron barrier 4.37 eV, hole barrier 5.13 eV, dipole +0.04 eV and work of separation 0.26 J/m², with a bare work function of 4.56 eV for MoTe₂ and Te–F nearest across (its joined cell's furthest atom, of Te, moved 0.24 Å)", "another pair of endings ties with the first, in this ranking or in the potential's alone, so its values could have come first"], "bonding": "shortest distance across 3.31 Å (Te–F, the film's atom first); contacts within 1.17 times their covalent radii and 0.7 Å of both atoms' shortest: none", "structure": {"cell_A": [[0.0, 6.647, 0.0], [-19.187, 0.0, 0.0], [0.0, 0.0, 44.8]], "symbols": "F Ca F F Ca F F Ca F F Ca F F Ca F F Ca F F Ca F F Ca F F Ca F F Ca F F Ca F F Ca F F Ca F F Ca F F Ca F F Ca F F Ca F F Ca F F Ca F F Ca F F Ca F F Ca F F Ca F F Ca F F Ca F F Ca F F Ca F F Ca F F Ca F F Ca F F Ca F F Ca F F Ca F F Ca F F Ca F F Ca F F Ca F F Ca F F Ca F F Ca F F Ca F F Ca F F Ca F F Ca F F Ca F F Ca F F Ca F F Ca F F Ca F F Ca F F Ca F F Ca F F Ca F F Ca F F Ca F F Ca F F Ca F F Ca F F Ca F F Ca F Te Te Mo Mo Te Te Te Te Mo Mo Te Te Te Te Mo Mo Te Te Te Te Mo Mo Te Te Te Te Mo Mo Te Te Te Te Mo Mo Te Te Te Te Mo Mo Te Te Te Te Mo Mo Te Te Te Te Mo Mo Te Te Te Te Mo Mo Te Te Te Te Mo Mo Te Te Te Te Mo Mo Te Te", "substrate_atoms": 180, "positions_from_the_learned_potential_A": [[-15.35, 0.0, 6.73], [-13.43, 1.11, 7.53], [-15.34, 2.22, 8.32], [-13.43, 1.11, 9.87], [-15.35, 2.21, 10.65], [-15.35, 6.64, 11.44], [-15.35, 2.22, 13.01], [-15.35, 0.0, 13.79], [-13.43, 1.11, 14.58], [-15.35, 0.0, 16.14], [-13.43, 1.11, 16.93], [-15.35, 2.22, 17.71], [-13.43, 1.11, 19.3], [-15.35, 2.22, 20.05], [-15.35, 0.0, 20.87], [-15.35, 2.22, 22.42], [-15.35, 6.65, 23.18], [-13.42, 1.1, 24.01], [-17.26, 3.33, 6.73], [-15.35, 4.43, 7.53], [-17.26, 5.54, 8.32], [-15.35, 4.43, 9.87], [-17.27, 5.54, 10.65], [-17.27, 3.32, 11.44], [-17.27, 5.54, 13.01], [-17.27, 3.32, 13.79], [-15.35, 4.43, 14.58], [-17.27, 3.32, 16.14], [-15.35, 4.43, 16.93], [-17.27, 5.54, 17.71], [-15.35, 4.43, 19.3], [-17.27, 5.54, 20.05], [-17.27, 3.32, 20.87], [-17.27, 5.54, 22.42], [-17.27, 3.33, 23.19], [-15.35, 4.44, 24.04], [-11.51, 0.0, 6.73], [-9.59, 1.11, 7.53], [-11.51, 2.22, 8.32], [-9.59, 1.11, 9.87], [-11.52, 2.21, 10.65], [-11.51, 6.64, 11.44], [-11.51, 2.22, 13.01], [-11.51, 0.0, 13.79], [-9.59, 1.11, 14.58], [-11.51, 0.0, 16.14], [-9.59, 1.11, 16.93], [-11.51, 2.22, 17.71], [-9.59, 1.11, 19.3], [-11.51, 2.21, 20.05], [-11.51, 0.0, 20.87], [-11.51, 2.22, 22.42], [-11.51, 6.64, 23.18], [-9.58, 1.11, 24.02], [-13.43, 3.33, 6.73], [-11.51, 4.43, 7.53], [-13.43, 5.54, 8.32], [-11.51, 4.43, 9.87], [-13.43, 5.54, 10.65], [-13.43, 3.32, 11.44], [-13.43, 5.54, 13.01], [-13.43, 3.32, 13.79], [-11.51, 4.43, 14.58], [-13.43, 3.32, 16.14], [-11.51, 4.43, 16.93], [-13.43, 5.54, 17.71], [-11.51, 4.43, 19.3], [-13.43, 5.54, 20.05], [-13.43, 3.32, 20.87], [-13.44, 5.54, 22.41], [-13.43, 3.33, 23.17], [-11.53, 4.43, 24.02], [-7.67, 0.0, 6.73], [-5.75, 1.11, 7.53], [-7.67, 2.22, 8.32], [-5.76, 1.11, 9.87], [-7.68, 2.21, 10.65], [-7.67, 6.64, 11.44], [-7.67, 2.22, 13.01], [-7.67, 0.0, 13.79], [-5.76, 1.11, 14.58], [-7.67, 0.0, 16.14], [-5.76, 1.11, 16.93], [-7.67, 2.22, 17.71], [-5.76, 1.11, 19.3], [-7.68, 2.22, 20.05], [-7.68, 6.65, 20.86], [-7.67, 2.21, 22.41], [-7.67, 6.65, 23.17], [-5.76, 1.11, 24.04], [-9.59, 3.33, 6.73], [-7.67, 4.43, 7.53], [-9.59, 5.54, 8.32], [-7.67, 4.43, 9.87], [-9.6, 5.54, 10.65], [-9.59, 3.32, 11.44], [-9.59, 5.54, 13.01], [-9.59, 3.32, 13.79], [-7.67, 4.43, 14.58], [-9.59, 3.32, 16.14], [-7.67, 4.43, 16.93], [-9.59, 5.54, 17.71], [-7.67, 4.43, 19.29], [-9.59, 5.54, 20.05], [-9.6, 3.32, 20.87], [-9.6, 5.54, 22.42], [-9.6, 3.32, 23.17], [-7.68, 4.42, 24.0], [-3.83, 0.0, 6.73], [-1.92, 1.11, 7.53], [-3.83, 2.22, 8.32], [-1.92, 1.11, 9.87], [-3.84, 2.21, 10.65], [-3.84, 6.64, 11.44], [-3.84, 2.22, 13.01], [-3.84, 0.0, 13.79], [-1.92, 1.11, 14.58], [-3.84, 0.0, 16.14], [-1.92, 1.11, 16.93], [-3.84, 2.22, 17.71], [-1.92, 1.11, 19.3], [-3.84, 2.22, 20.05], [-3.84, 6.64, 20.87], [-3.84, 2.21, 22.42], [-3.84, 6.65, 23.19], [-1.93, 1.11, 24.02], [-5.75, 3.33, 6.73], [-3.84, 4.43, 7.53], [-5.75, 5.54, 8.32], [-3.84, 4.43, 9.87], [-5.76, 5.54, 10.65], [-5.76, 3.32, 11.44], [-5.76, 5.54, 13.01], [-5.76, 3.32, 13.79], [-3.84, 4.43, 14.58], [-5.76, 3.32, 16.14], [-3.84, 4.43, 16.93], [-5.76, 5.54, 17.71], [-3.84, 4.43, 19.3], [-5.76, 5.54, 20.05], [-5.76, 3.32, 20.87], [-5.75, 5.54, 22.42], [-5.75, 3.32, 23.17], [-3.83, 4.43, 24.01], [-19.18, 0.0, 6.73], [-17.27, 1.11, 7.53], [-19.18, 2.22, 8.32], [-17.27, 1.11, 9.87], [-0.0, 2.21, 10.65], [-19.19, 6.64, 11.44], [-19.19, 2.22, 13.01], [0.0, 0.0, 13.79], [-17.27, 1.11, 14.58], [0.0, 0.0, 16.14], [-17.27, 1.11, 16.93], [-19.19, 2.22, 17.71], [-17.27, 1.11, 19.3], [-0.0, 2.22, 20.06], [-19.18, 0.0, 20.87], [-0.01, 2.22, 22.42], [-19.19, 0.0, 23.18], [-17.28, 1.11, 24.0], [-1.91, 3.33, 6.73], [-19.18, 4.43, 7.53], [-1.91, 5.54, 8.32], [-19.19, 4.43, 9.87], [-1.92, 5.54, 10.65], [-1.92, 3.32, 11.44], [-1.92, 5.54, 13.01], [-1.92, 3.32, 13.79], [-19.19, 4.43, 14.58], [-1.92, 3.32, 16.14], [-19.19, 4.43, 16.93], [-1.92, 5.54, 17.71], [-0.0, 4.43, 19.3], [-1.92, 5.54, 20.06], [-1.92, 3.33, 20.87], [-1.91, 5.54, 22.42], [-1.92, 3.32, 23.18], [-19.17, 4.43, 24.03], [-17.74, 6.08, 38.07], [-1.76, 1.1, 37.51], [-17.03, 1.1, 36.1], [-0.15, 6.08, 35.9], [-15.43, 6.09, 34.51], [-18.63, 1.1, 33.92], [-14.78, 1.1, 30.92], [-17.96, 6.08, 30.33], [-15.48, 6.08, 28.93], [-0.37, 1.1, 28.75], [-17.07, 1.1, 27.34], [-1.08, 6.08, 26.77], [-11.35, 6.08, 38.07], [-14.55, 1.1, 37.51], [-10.63, 1.1, 36.1], [-12.94, 6.08, 35.9], [-9.03, 6.09, 34.51], [-12.23, 1.1, 33.92], [-8.38, 1.1, 30.93], [-11.56, 6.08, 30.34], [-9.08, 6.09, 28.94], [-13.17, 1.1, 28.75], [-10.68, 1.1, 27.35], [-13.87, 6.08, 26.77], [-4.95, 6.08, 38.07], [-8.15, 1.1, 37.51], [-4.24, 1.1, 36.1], [-6.55, 6.08, 35.9], [-2.64, 6.09, 34.51], [-5.84, 1.1, 33.92], [-1.98, 1.1, 30.92], [-5.16, 6.08, 30.34], [-2.69, 6.09, 28.93], [-6.76, 1.1, 28.76], [-4.28, 1.1, 27.33], [-7.48, 6.09, 26.78], [-17.74, 2.76, 38.07], [-1.76, 4.42, 37.51], [-17.03, 4.42, 36.1], [-0.15, 2.76, 35.9], [-15.43, 2.76, 34.51], [-18.63, 4.42, 33.92], [-14.78, 4.42, 30.92], [-17.96, 2.76, 30.33], [-15.48, 2.77, 28.93], [-0.37, 4.42, 28.75], [-17.07, 4.42, 27.32], [-1.09, 2.77, 26.76], [-11.35, 2.76, 38.07], [-14.55, 4.42, 37.51], [-10.63, 4.42, 36.1], [-12.94, 2.76, 35.9], [-9.03, 2.76, 34.51], [-12.23, 4.42, 33.92], [-8.38, 4.42, 30.92], [-11.56, 2.76, 30.33], [-9.08, 2.76, 28.94], [-13.16, 4.42, 28.75], [-10.68, 4.42, 27.35], [-13.87, 2.77, 26.77], [-4.95, 2.76, 38.07], [-8.15, 4.42, 37.51], [-4.24, 4.42, 36.1], [-6.55, 2.76, 35.9], [-2.64, 2.76, 34.51], [-5.84, 4.42, 33.92], [-1.99, 4.42, 30.92], [-5.16, 2.76, 30.34], [-2.69, 2.76, 28.93], [-6.77, 4.42, 28.76], [-4.28, 4.42, 27.36], [-7.47, 2.76, 26.77]], "relaxed_positions_A": [[-15.35, 0.0, 6.73], [-13.43, 1.11, 7.53], [-15.34, 2.22, 8.32], [-13.43, 1.11, 9.87], [-15.35, 2.21, 10.65], [-15.35, 6.64, 11.44], [-15.35, 2.22, 13.01], [-15.35, 0.0, 13.79], [-13.43, 1.11, 14.58], [-15.35, 0.0, 16.14], [-13.43, 1.11, 16.93], [-15.35, 2.22, 17.71], [-13.43, 1.11, 19.27], [-15.35, 2.22, 20.05], [-15.35, 0.0, 20.84], [-15.35, 2.22, 22.39], [-15.35, 6.64, 23.16], [-13.42, 1.11, 23.94], [-17.26, 3.33, 6.73], [-15.35, 4.43, 7.53], [-17.26, 5.54, 8.32], [-15.35, 4.43, 9.87], [-17.27, 5.54, 10.65], [-17.27, 3.32, 11.44], [-17.27, 5.54, 13.01], [-17.27, 3.32, 13.79], [-15.35, 4.43, 14.58], [-17.27, 3.32, 16.14], [-15.35, 4.43, 16.93], [-17.27, 5.54, 17.71], [-15.35, 4.43, 19.27], [-17.27, 5.54, 20.05], [-17.27, 3.32, 20.84], [-17.27, 5.53, 22.38], [-17.26, 3.33, 23.18], [-15.34, 4.44, 23.97], [-11.51, 0.0, 6.73], [-9.59, 1.11, 7.53], [-11.51, 2.22, 8.32], [-9.59, 1.11, 9.87], [-11.52, 2.21, 10.65], [-11.51, 6.64, 11.44], [-11.51, 2.22, 13.01], [-11.51, 0.0, 13.79], [-9.59, 1.11, 14.58], [-11.51, 0.0, 16.14], [-9.59, 1.11, 16.93], [-11.51, 2.22, 17.71], [-9.59, 1.11, 19.27], [-11.51, 2.22, 20.05], [-11.51, 0.0, 20.84], [-11.51, 2.22, 22.38], [-11.5, 6.65, 23.17], [-9.58, 1.11, 23.95], [-13.43, 3.33, 6.73], [-11.51, 4.43, 7.53], [-13.43, 5.54, 8.32], [-11.51, 4.43, 9.87], [-13.43, 5.54, 10.65], [-13.43, 3.32, 11.44], [-13.43, 5.54, 13.01], [-13.43, 3.32, 13.79], [-11.51, 4.43, 14.58], [-13.43, 3.32, 16.14], [-11.51, 4.43, 16.93], [-13.43, 5.54, 17.71], [-11.51, 4.43, 19.27], [-13.43, 5.54, 20.05], [-13.43, 3.32, 20.83], [-13.43, 5.54, 22.38], [-13.43, 3.33, 23.16], [-11.53, 4.43, 23.95], [-7.67, 0.0, 6.73], [-5.75, 1.11, 7.53], [-7.67, 2.22, 8.32], [-5.76, 1.11, 9.87], [-7.68, 2.21, 10.65], [-7.67, 6.64, 11.44], [-7.67, 2.22, 13.01], [-7.67, 0.0, 13.79], [-5.76, 1.11, 14.58], [-7.67, 0.0, 16.14], [-5.76, 1.11, 16.93], [-7.67, 2.22, 17.71], [-5.76, 1.11, 19.27], [-7.68, 2.22, 20.05], [-7.68, 6.65, 20.84], [-7.67, 2.22, 22.38], [-7.68, 6.65, 23.16], [-5.77, 1.11, 23.97], [-9.59, 3.33, 6.73], [-7.67, 4.43, 7.53], [-9.59, 5.54, 8.32], [-7.67, 4.43, 9.87], [-9.6, 5.54, 10.65], [-9.59, 3.32, 11.44], [-9.59, 5.54, 13.01], [-9.59, 3.32, 13.79], [-7.67, 4.43, 14.58], [-9.59, 3.32, 16.14], [-7.67, 4.43, 16.93], [-9.59, 5.54, 17.71], [-7.67, 4.43, 19.27], [-9.59, 5.54, 20.05], [-9.59, 3.32, 20.84], [-9.6, 5.54, 22.38], [-9.6, 3.32, 23.17], [-7.68, 4.43, 23.94], [-3.83, 0.0, 6.73], [-1.92, 1.11, 7.53], [-3.83, 2.22, 8.32], [-1.92, 1.11, 9.87], [-3.84, 2.21, 10.65], [-3.84, 6.64, 11.44], [-3.84, 2.22, 13.01], [-3.84, 0.0, 13.79], [-1.92, 1.11, 14.58], [-3.84, 0.0, 16.14], [-1.92, 1.11, 16.93], [-3.84, 2.22, 17.71], [-1.92, 1.11, 19.27], [-3.84, 2.21, 20.05], [-3.84, 6.64, 20.84], [-3.84, 2.21, 22.38], [-3.84, 6.65, 23.18], [-1.92, 1.11, 23.96], [-5.75, 3.33, 6.73], [-3.84, 4.43, 7.53], [-5.75, 5.54, 8.32], [-3.84, 4.43, 9.87], [-5.76, 5.54, 10.65], [-5.76, 3.32, 11.44], [-5.76, 5.54, 13.01], [-5.76, 3.32, 13.79], [-3.84, 4.43, 14.58], [-5.76, 3.32, 16.14], [-3.84, 4.43, 16.93], [-5.76, 5.54, 17.71], [-3.84, 4.43, 19.27], [-5.75, 5.54, 20.05], [-5.75, 3.33, 20.84], [-5.76, 5.54, 22.39], [-5.75, 3.32, 23.16], [-3.83, 4.43, 23.93], [-19.18, 0.0, 6.73], [-17.27, 1.11, 7.53], [-19.18, 2.22, 8.32], [-17.27, 1.11, 9.87], [-0.0, 2.21, 10.65], [-19.19, 6.64, 11.44], [-19.19, 2.22, 13.01], [0.0, 0.0, 13.79], [-17.27, 1.11, 14.58], [0.0, 0.0, 16.14], [-17.27, 1.11, 16.93], [-19.19, 2.22, 17.71], [-17.27, 1.11, 19.27], [0.0, 2.22, 20.05], [-19.18, 0.0, 20.84], [-0.01, 2.22, 22.38], [-19.18, -0.0, 23.16], [-17.28, 1.11, 23.93], [-1.91, 3.33, 6.73], [-19.18, 4.43, 7.53], [-1.91, 5.54, 8.32], [-19.19, 4.43, 9.87], [-1.92, 5.54, 10.65], [-1.92, 3.32, 11.44], [-1.92, 5.54, 13.01], [-1.92, 3.32, 13.79], [-19.19, 4.43, 14.58], [-1.92, 3.32, 16.14], [-19.19, 4.43, 16.93], [-1.92, 5.54, 17.71], [0.0, 4.43, 19.27], [-1.92, 5.54, 20.05], [-1.92, 3.32, 20.84], [-1.91, 5.54, 22.38], [-1.92, 3.32, 23.16], [-19.18, 4.43, 23.96], [-17.68, 6.08, 38.21], [-1.7, 1.1, 37.65], [-16.97, 1.1, 36.23], [-0.09, 6.08, 36.04], [-15.37, 6.08, 34.65], [-18.57, 1.1, 34.06], [-14.81, 1.1, 30.92], [-17.95, 6.08, 30.35], [-15.49, 6.08, 28.93], [-0.37, 1.09, 28.77], [-17.09, 1.09, 27.34], [-1.05, 6.08, 26.78], [-11.29, 6.08, 38.21], [-14.49, 1.1, 37.65], [-10.57, 1.1, 36.23], [-12.88, 6.08, 36.04], [-8.97, 6.08, 34.65], [-12.17, 1.1, 34.06], [-8.42, 1.1, 30.92], [-11.55, 6.08, 30.36], [-9.1, 6.08, 28.93], [-13.16, 1.09, 28.77], [-10.71, 1.09, 27.33], [-13.84, 6.08, 26.78], [-4.89, 6.08, 38.21], [-8.1, 1.1, 37.65], [-4.18, 1.1, 36.23], [-6.49, 6.08, 36.04], [-2.58, 6.08, 34.65], [-5.78, 1.1, 34.06], [-2.02, 1.09, 30.92], [-5.15, 6.08, 30.35], [-2.7, 6.08, 28.93], [-6.76, 1.1, 28.78], [-4.3, 1.09, 27.33], [-7.44, 6.09, 26.79], [-17.68, 2.76, 38.21], [-1.7, 4.42, 37.65], [-16.97, 4.42, 36.23], [-0.09, 2.76, 36.04], [-15.37, 2.76, 34.65], [-18.57, 4.42, 34.06], [-14.81, 4.42, 30.92], [-17.95, 2.76, 30.35], [-15.49, 2.76, 28.93], [-0.37, 4.42, 28.77], [-17.1, 4.42, 27.33], [-1.05, 2.76, 26.78], [-11.29, 2.76, 38.21], [-14.49, 4.42, 37.65], [-10.57, 4.42, 36.23], [-12.88, 2.76, 36.04], [-8.97, 2.76, 34.65], [-12.17, 4.42, 34.06], [-8.42, 4.42, 30.92], [-11.55, 2.76, 30.35], [-9.09, 2.75, 28.93], [-13.16, 4.42, 28.77], [-10.69, 4.42, 27.33], [-13.84, 2.76, 26.79], [-4.89, 2.76, 38.21], [-8.1, 4.42, 37.65], [-4.18, 4.42, 36.23], [-6.49, 2.76, 36.04], [-2.58, 2.76, 34.65], [-5.78, 4.42, 34.06], [-2.02, 4.42, 30.92], [-5.15, 2.76, 30.36], [-2.7, 2.76, 28.93], [-6.77, 4.42, 28.77], [-4.31, 4.42, 27.34], [-7.44, 2.75, 26.78]], "largest_force_eV_per_A": 0.013}, "notes_on_the_results": {"warnings": ["MoTe₂ has few states at its Fermi level, which its faces, strain or doping can therefore move, and it's calculated without spin–orbit coupling."]}, "run_times": ["structure search with the learned potential PET-MAD and D3 (252 atoms): 537 s on 16 vCPUs (AMD EPYC).", "r²SCAN+rVV10 potentials and edges of a bulk crystal in our DFT code (3 atoms): 9 s on 16 vCPUs (Intel Xeon).", "HSE06 band edges of a bulk crystal in our DFT code (3 atoms): 5 s on 16 vCPUs (Intel Xeon).", "r²SCAN+rVV10 relaxation of a slab in our DFT code, 2 runs (252 atoms): 1,422 to 1,805 s each on 60 vCPUs (Intel Xeon).", "r²SCAN+rVV10 single point of a slab in our DFT code, 3 runs (180 to 252 atoms): 166 to 782 s each on 60 vCPUs (Intel Xeon).", "r²SCAN+rVV10 relaxation of a slab in our DFT code, 3 runs (72 to 180 atoms): 155 to 399 s each on 16 vCPUs (AMD EPYC).", "r²SCAN+rVV10 single point of a slab in our DFT code, 2 runs (72 atoms): 95 to 122 s each on 16 vCPUs (AMD EPYC)."]}